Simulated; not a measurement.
{"property": "local vibrational modes of a defect", "host": "4H-SiC", "formula": "SiC", "defect": "S on a site of C paired with an interstitial C", "symbol": "S_C–C_i", "charge": "+1", "space_group_of_the_host": "P6_3mc", "series": ["Local modes of an interstitial C paired with another defect, in 4H-SiC", "Local modes of S_C–C_i in 4H-SiC, by charge", "Local modes of S_C–C_i(+1) across hosts"], "method": "Every value is calculated by DFT, and not measured, in the plane-wave PAW program VASP 6.6.1, and is in the meta-GGA r²SCAN unless it's under another method's name. The cell has 96 sites, on the lattice of r²SCAN in our DFT code, with one mean-value k-point, a cutoff of 500 eV and the PAW files C_GW_new, S_GW and Si. Its charge has a uniform background, and its forces no correction for that. Each run began with a rough one in PBEsol, from neutral atoms, whose mismatch in charge can set off a BRMIX warning there. The form and spin that it starts from were the lowest at this charge in HSE06, in a search of many sites, shapes and spins in our DFT code, on an earlier build, and in further relaxations that bettered it, in which this charge is stable for some Fermi levels. That leaves out states whose carrier spreads into the host's bands. Such a search misses a lower form in about 4% of cases. r²SCAN relaxed that start, and moved the light atom (C#1) by ±0.02 Å along three axes. The other force constants began as the perfect supercell's in r²SCAN, with guessed springs for new bonds. Those that a local mode needs were then calculated, by further moves along it, until at least 95% of it lay along calculated moves. That analysis is by our own code. To compare methods, the screened hybrid HSE06 and the GGAs PBEsol and RPBE were each set to relax the defect in that cell, and to move it there along the highest of those modes, up to three (only the highest of a degenerate set), allowing for a small change in their shape. All keep that one lattice. Each method's own would change its values. There is no dispersion term, spin–orbit coupling, temperature or zero-point expansion of the lattice.", "lab_check": "For modes of heavier atoms, r²SCAN passed a check against 45 measured lines in semiconductors, with none in an oxide. It found no mode for one. Its harmonic values of the rest were 2.0% off on average and 9% at worst, and its changes between defects in one host were 8% off, with the right sign in 269 of the 270 that were over 3%. HSE06 was about 2% off, and PBEsol and RPBE 3 to 4% too low. Over both H and heavier atoms, 45 isotope shifts were 4.6% off. Most of the measured lines were read in abstracts, reviews and tables, and no mode in a gap of the host's bands was among them.", "known_error": "In 95 defects in oxides, nitrides and other crystals with wide gaps, a cell of about twice this size changed local modes by 0.5% on average and 2.6% at most, but for one that relaxed otherwise. A 2×2×2 k-mesh changed those of about 120 defects by 0.2% on average and 3% at most. Harder PAW files at 950 eV changed 115 defects' modes by 0.5% on average and 7% at most. Moving every atom changed three defects' by at most 0.2%. A mode near a band's edge can count as local in one cell and not in another, and one can be missed if it's weakly localised, above all in a gap, or if it lies mostly on a displaced neighbour. Under 1,000 cm⁻¹ HSE06's values, which come from its forces, are now and then rough. ", "definitions": "A local mode here lies outside the perfect crystal's phonon bands (over 1% above their top, or in a gap and 2.5% clear of them), and has at least 30% of its kinetic energy on the light atoms and their neighbours. The defect's other atoms may have modes of their own, which are given apart, and only where they were calculated and lie over 2% above the bands. The point group is that of the atoms within about 3 Å of the defect, to 0.05 Å. Modes that it makes degenerate are given as one, at their mean, since the cell's shape and its k-points can split them, and can lower the point group too. Wavenumbers are harmonic unless they're called anharmonic, and are for each element's commonest isotope. Whether a mode shows in infrared absorption or Raman scattering isn't calculated. A light atom's force constants and own wavenumbers are with every other atom held, along its three principal axes, and aren't lines of a spectrum. Its quartiles are those of the wavenumbers among which its kinetic energy along that axis is shared once all atoms move. Inside the host's bands these are rough, since they rest mostly on the perfect crystal's force constants, and are no sharp lines. A small v is a vacancy.", "notes": ["The two parts aren't bonded to each other, but lie on opposite sides of one Si."], "structure_in_r²SCAN": {"shape": "One S lies on a 4-fold site of C, with 4 Si at 2.17 to 2.45 Å. One C lies 0.79 Å from a 4-fold site of C, with 1 C at 1.42 Å and 3 Si at 1.79 to 1.85 Å. Those two atoms are 4.28 Å apart. Of the host's other atoms, these have drawn apart: Si–C from 1.89 to 2.58 Å and Si–C from 1.89 to 2.56 Å.", "point_group": "Cs", "atoms_Å": {"C#1": "0.000 0.000 0.000", "C#2": "0.015 0.979 -1.033", "Si#3": "-1.670 -0.640 0.067", "Si#4": "1.678 -0.635 0.065", "Si#5": "0.004 0.401 1.811", "S#6": "0.005 0.450 4.258", "Si#7": "0.009 2.504 -0.116", "Si#8": "0.006 0.535 -2.738"}, "largest_force_left_eV/Å": 0.008}, "electrons_in_r²SCAN": {"net_spin_μB": 1, "moments_in_the_atoms'_spheres_μB": {"C#1": 0.05, "C#2": 0.39}, "least_gap_within_one_spin_at_the_k_point_eV": 1.44, "energies_of_other_net_spins_above_it_unrelaxed_eV": {"3 μB": 2.27}}, "top_of_the_host's_phonon_bands_in_r²SCAN": "956 cm⁻¹, from the force constants of a perfect cell of 160 sites. Those lack the long-range field of the longest longitudinal optical waves, which may lie higher, or in a gap. Without that field a gap among the optical bands can also close, and a mode in it then isn't listed.", "local_modes": [{"r²SCAN_wavenumber_cm⁻¹": 1359, "degeneracy": 1, "lies": "42% above the host's phonon bands", "motion": "It mainly stretches C#2–C#1.", "shares_of_its_kinetic_energy": {"C#2": 0.5, "C#1": 0.48}, "moves_for_a_longest_of_1": {"C#1": "-0.03 -0.62 0.75", "C#2": "0.01 0.54 -0.84", "Si#8": "0.00 0.03 0.09"}, "changes_of_bonds_with_those_moves": {"C#1–C#2": 1.95, "C#1–Si#3": -0.29, "C#1–Si#4": -0.23, "C#1–Si#5": -0.63}, "direction_of_C#1's_move": "40° from the c axis", "isotopes_in_r²SCAN": [{"change": "¹³C in place of ¹²C at C#1", "wavenumber_cm⁻¹": 1334, "shift_cm⁻¹": -24.9}, {"change": "¹³C in place of ¹²C at C#2", "wavenumber_cm⁻¹": 1333, "shift_cm⁻¹": -26.4}], "by_method_cm⁻¹": {"r²SCAN": 1359, "HSE06": 1383, "PBEsol": 1351, "RPBE": 1344}, "methods'_range_as_%_of_their_mean": 2.8}, {"r²SCAN_wavenumber_cm⁻¹": 1058, "degeneracy": 1, "lies": "11% above the host's phonon bands", "motion": "It's mostly a motion of other atoms, with under a tenth of its kinetic energy on C#1.", "shares_of_its_kinetic_energy": {"C#2": 0.73, "Si#8": 0.09, "Si#7": 0.09, "C#1": 0.05}, "moves_for_a_longest_of_1": {"C#1": "-0.07 -0.14 0.20", "C#2": "0.01 0.72 0.69", "Si#7": "0.00 -0.19 -0.14", "Si#8": "0.00 -0.08 -0.22"}, "changes_of_bonds_with_those_moves": {"C#1–C#2": 0.24, "C#1–Si#3": -0.14, "C#1–Si#5": -0.19}, "isotopes_in_r²SCAN": [{"change": "¹³C in place of ¹²C at C#1", "wavenumber_cm⁻¹": 1056, "shift_cm⁻¹": -2.0}, {"change": "¹³C in place of ¹²C at C#2", "wavenumber_cm⁻¹": 1029, "shift_cm⁻¹": -29.9}], "by_method_cm⁻¹": {"r²SCAN": 1058, "HSE06": 1062, "PBEsol": 1026, "RPBE": 1036}, "methods'_range_as_%_of_their_mean": 3.4}, {"r²SCAN_wavenumber_cm⁻¹": 1014, "degeneracy": 1, "lies": "6% above the host's phonon bands", "shares_of_its_kinetic_energy": {"C#1": 0.69, "Si#3": 0.08, "Si#4": 0.07}, "moves_for_a_longest_of_1": {"C#1": "1.00 0.00 0.03", "C#2": "0.07 0.06 0.03", "Si#3": "-0.21 -0.07 -0.02", "Si#4": "-0.20 0.07 0.02"}, "changes_of_bonds_with_those_moves": {"C#1–Si#3": 1.15, "C#1–Si#4": -1.15}, "direction_of_C#1's_move": "88° from the c axis", "isotopes_in_r²SCAN": [{"change": "¹³C in place of ¹²C at C#1", "wavenumber_cm⁻¹": 988, "shift_cm⁻¹": -26.3}], "by_method_cm⁻¹": {"r²SCAN": 1014, "HSE06": 1016, "PBEsol": 981, "RPBE": 991}, "methods'_range_as_%_of_their_mean": 3.5}, {"r²SCAN_wavenumber_cm⁻¹": 656, "degeneracy": 1, "lies": "in the gap between the host's phonon bands, from 627 to 740 cm⁻¹", "shares_of_its_kinetic_energy": {"C#1": 0.23, "Si#7": 0.15, "Si#8": 0.11, "C#2": 0.1, "Si#4": 0.07, "Si#3": 0.07, "Si#5": 0.03}, "moves_for_a_longest_of_1": {"C#1": "-0.02 0.99 -0.13", "C#2": "-0.01 0.55 -0.38", "Si#3": "-0.29 -0.17 0.12", "Si#4": "0.31 -0.17 0.12", "Si#5": "0.00 -0.21 0.06", "Si#7": "0.00 -0.39 -0.38", "Si#8": "0.00 0.08 0.45"}, "changes_of_bonds_with_those_moves": {"C#1–C#2": -0.12, "C#1–Si#3": 0.68, "C#1–Si#4": 0.73}, "direction_of_C#1's_move": "82° from the c axis", "isotopes_in_r²SCAN": [{"change": "¹³C in place of ¹²C at C#1", "wavenumber_cm⁻¹": 650, "shift_cm⁻¹": -5.9}]}], "light_atoms_in_r²SCAN": [{"atom": "C#1", "neighbours_Å": {"C#2": 1.423, "Si#3": 1.79, "Si#4": 1.795, "Si#5": 1.854}, "principal_axes": [{"axis": "-0.06 -0.59 0.81", "force_constant_eV/Å²": 47.4, "own_wavenumber_cm⁻¹": 1036, "quartiles_cm⁻¹": [590, 1060, 1360]}, {"axis": "-1.00 0.01 -0.06", "force_constant_eV/Å²": 35.7, "own_wavenumber_cm⁻¹": 899, "quartiles_cm⁻¹": [860, 1010, 1010]}, {"axis": "-0.02 0.81 0.59", "force_constant_eV/Å²": 19.4, "own_wavenumber_cm⁻¹": 662, "quartiles_cm⁻¹": [510, 700, 720]}]}], "bonds_by_method_Å": {"C#1–C#2": {"r²SCAN": 1.423, "HSE06": 1.421, "PBEsol": 1.418, "RPBE": 1.424}}, "host_crystal": {"primitive_cell_Å": ["3.0779 0.0000 0.0000", "-1.5390 2.6655 0.0000", "0.0000 0.0000 10.0772"], "supercell_matrices": {"96 sites": [[4, 2, 0], [-2, 2, 0], [1, 2, 1]]}}, "run_times": ["r²SCAN relaxation, force constants and local modes, in VASP, in the small cell (97 atoms): 5,947 s on 16 vCPUs (Intel Xeon).", "HSE06 relaxation and displacements, in VASP, in the small cell (97 atoms): 2,633 s on 32 vCPUs (Intel Xeon).", "PBEsol relaxation and displacements, in VASP, in the small cell (97 atoms): 686 s on 16 vCPUs (Intel Xeon).", "RPBE relaxation and displacements, in VASP, in the small cell (97 atoms): 733 s on 16 vCPUs (Intel Xeon).", "r²SCAN single point at another spin, in VASP, in the small cell (97 atoms): 131 s on 16 vCPUs (AMD EPYC)."]}